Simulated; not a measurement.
{"series": "The cleavage of fcc crystals on (1 1 1), with Cd on their sites, 1 in 4 cells", "what_changes": "the crystal", "about": "These values are gathered from the members' own records, and the series may have further members that aren't given here. A pair of members is compared in the methods that have both. The methods disagree on it if two put it in opposite orders, each by more than any stated margin, and it's otherwise too close to tell if one is within that margin. Signs are counted likewise. A percentage is null where the mean size is within the margin. Agreement between methods doesn't show that they're right.", "quantities": [{"quantity": "the change in the relaxed work of separation, in eV for each guest", "methods_and_checks": ["The work of separation is the energy to part the crystal at a cut, per unit area, and so is the sum of the two new faces' energies. The rigid one moves the two sides apart with no atom relaxed, and the traction is its slope with the opening. The relaxed work's change for each guest is the guest's energy on the new face less that in the crystal, which is the segregation energy in Rice and Wang's theory of embrittlement. A negative one weakens the crystal. The number of guests is fixed, as in a fast fracture, and every cell is neutral. r²SCAN relaxed a member in VASP 6.6.1 (a patched build), and any other functional is a single point on its structures, strained to its own lattice but for HSE06 and r²SCAN+rVV10. On the cases calculated so far, the main method missed its check against published measurements, most of them taken from abstracts or at second hand: against solutes' measured enthalpies of segregation to elements' surfaces, the sign was right in 63 of 69. The size was off by 85% (0.33 eV) at the median of 30, and typically 1.7 times the measured one, and the order was right in 87% of the pairs whose measurements differ by over 30%."], "members": [{"member": "Al", "r2SCAN": -0.68, "PBEsol": -0.53, "RPBE": -0.71, "r2SCAN+rVV10": -0.63}, {"member": "Cu", "r2SCAN": -1.09, "PBEsol": -1.02, "RPBE": -0.92, "r2SCAN+rVV10": -1.08}, {"member": "Rh", "note": "From either of two starts, a single point for PBEsol's value kept under half the moments of the state that it repeats, so it may be another magnetic state's. From either of two starts, a single point for RPBE's value kept under half the moments of the state that it repeats, so it may be another magnetic state's. r²SCAN gave the host's atoms at the faces moments of up to 0.47 μB, though the crystal isn't a magnet. It tends to overstate metals' magnetism.", "r2SCAN": -1.18, "PBEsol": -1.26, "RPBE": -1.17, "r2SCAN+rVV10": -1.22}, {"member": "Ir", "r2SCAN": -1.49, "PBEsol": -1.5, "RPBE": -1.53, "r2SCAN+rVV10": -1.52}], "agreement": {"margin": 0.03, "all methods": {"on_each_member's_sign": {"agree": 4, "disagree": 0}, "on_each_pair's_order": {"agree": 6, "disagree": 0}}, "PBEsol against r2SCAN": {"on_each_member's_sign": {"agree": 4, "disagree": 0}, "on_each_pair's_order": {"agree": 6, "disagree": 0}, "mean_difference": 0.0325, "mean_absolute_difference_as_percent_of_the_mean_size": 7.0, "mean_absolute_difference_in_changes_between_members_as_percent_of_their_mean_size": 30.6}, "RPBE against r2SCAN": {"on_each_member's_sign": {"agree": 4, "disagree": 0}, "on_each_pair's_order": {"agree": 6, "disagree": 0}, "mean_difference": 0.0275, "mean_absolute_difference_as_percent_of_the_mean_size": 5.6, "mean_absolute_difference_in_changes_between_members_as_percent_of_their_mean_size": 26.6}, "r2SCAN+rVV10 against r2SCAN": {"on_each_member's_sign": {"agree": 4, "disagree": 0}, "on_each_pair's_order": {"agree": 6, "disagree": 0}, "mean_difference": -0.0025, "mean_absolute_difference_as_percent_of_the_mean_size": 2.9, "mean_absolute_difference_in_changes_between_members_as_percent_of_their_mean_size": 12.3}}}, {"quantity": "the change in the peak of the rigid traction, in per cent", "methods_and_checks": ["The work of separation is the energy to part the crystal at a cut, per unit area, and so is the sum of the two new faces' energies. The rigid one moves the two sides apart with no atom relaxed, and the traction is its slope with the opening. The relaxed work's change for each guest is the guest's energy on the new face less that in the crystal, which is the segregation energy in Rice and Wang's theory of embrittlement. A negative one weakens the crystal. The number of guests is fixed, as in a fast fracture, and every cell is neutral. r²SCAN relaxed a member in VASP 6.6.1 (a patched build), and any other functional is a single point on its structures, strained to its own lattice but for HSE06 and r²SCAN+rVV10. On the cases calculated so far, the main method missed its check against published measurements, most of them taken from abstracts or at second hand: against solutes' measured enthalpies of segregation to elements' surfaces, the sign was right in 63 of 69. The size was off by 85% (0.33 eV) at the median of 30, and typically 1.7 times the measured one, and the order was right in 87% of the pairs whose measurements differ by over 30%."], "members": [{"member": "Al", "r2SCAN": -18.1, "PBEsol": -12.6, "RPBE": -18.2, "r2SCAN+rVV10": -16.7}, {"member": "Cu", "r2SCAN": -15.0, "PBEsol": -13.9, "RPBE": -15.3, "r2SCAN+rVV10": -13.9}, {"member": "Rh", "note": "From either of two starts, a single point for PBEsol's value kept under half the moments of the state that it repeats, so it may be another magnetic state's. From either of two starts, a single point for RPBE's value kept under half the moments of the state that it repeats, so it may be another magnetic state's. r²SCAN gave the host's atoms at the faces moments of up to 0.47 μB, though the crystal isn't a magnet. It tends to overstate metals' magnetism.", "r2SCAN": -12.2, "PBEsol": -12.5, "RPBE": -13.9, "r2SCAN+rVV10": -11.6}, {"member": "Ir", "r2SCAN": -12.2, "PBEsol": -12.5, "RPBE": -13.8, "r2SCAN+rVV10": -11.6}], "agreement": {"margin": 1.0, "all methods": {"on_each_member's_sign": {"agree": 4, "disagree": 0}, "on_each_pair's_order": {"agree": 2, "disagree": 1, "too_close_to_tell": 3}}, "PBEsol against r2SCAN": {"on_each_member's_sign": {"agree": 4, "disagree": 0}, "on_each_pair's_order": {"agree": 2, "disagree": 1, "too_close_to_tell": 3}, "mean_difference": 1.5, "mean_absolute_difference_as_percent_of_the_mean_size": 12.5, "mean_absolute_difference_in_changes_between_members_as_percent_of_their_mean_size": 91.7}, "RPBE against r2SCAN": {"on_each_member's_sign": {"agree": 4, "disagree": 0}, "on_each_pair's_order": {"agree": 5, "disagree": 0, "too_close_to_tell": 1}, "mean_difference": -0.925, "mean_absolute_difference_as_percent_of_the_mean_size": 6.4, "mean_absolute_difference_in_changes_between_members_as_percent_of_their_mean_size": 29.8}, "r2SCAN+rVV10 against r2SCAN": {"on_each_member's_sign": {"agree": 4, "disagree": 0}, "on_each_pair's_order": {"agree": 5, "disagree": 0, "too_close_to_tell": 1}, "mean_difference": 0.925, "mean_absolute_difference_as_percent_of_the_mean_size": 6.4, "mean_absolute_difference_in_changes_between_members_as_percent_of_their_mean_size": 14.1}}}]}